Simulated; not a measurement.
{"formula": "Nb2Cr3B4", "space_group": "P2_1/c", "property": "Bader charges", "method": {"name": "r²SCAN, with Bader's analysis of the density", "program": "our DFT code", "known_error": "In our tests on over 100 crystals, our DFT code's and VASP's mean charges of an element differed by 0.01 e in the median, and by about 0.3 e at most, in perchlorates, where our DFT code's match a calculation with all the electrons."}, "notes": ["Sites are numbered by element in the order of the structure's list, and are given only where an element's atoms differ by 0.05 e or more.", "A Bader charge is not an oxidation state: in a salt it's usually smaller, and in an alloy it also counts how the atoms share the space.", "Our own script averages the atoms' charges, and gives any maximum of the density on a bond between two like atoms of a non-metal or metalloid to those atoms.", "Electrons between the atoms, as in an electride, count as an atom's unless the density has a maximum there."], "structure": {"cell": {"a": 5.775, "b": 5.789, "c": 5.633, "beta": 108.1}, "sites": [["Nb", "4e", 0.3051, 0.1716, 0.4237], ["Cr", "2a", 0, 0, 0], ["Cr", "4e", 0.2475, 0.6802, 0.2509], ["B", "4e", 0.0002, 0.6137, 0.884], ["B", "4e", 0.4264, 0.5358, 0.6217]], "relaxed_in": "r²SCAN", "starting_structure": "a guess, made by putting other elements into another crystal's structure, and relaxing or resizing it with learned potentials"}, "values": {"mean_charges_e": {"Nb": 1.28, "Cr": 0.71, "B": -1.18}, "charges_of_unlike_sites_e": {"Cr1": 0.65, "Cr2": 0.74}, "mean_basin_volumes_Å3": {"Nb": 11.8, "Cr": 9.1, "B": 9.6}}, "ground_state": {"method": "r²SCAN", "program": "our DFT code", "energy_above_hull_meV_per_atom": 0, "magnetic_order": "none"}, "run_times": {"this_property": ["Our DFT code, r²SCAN single point with Bader charges (18 atoms, 504 k-points): 25 s on 16 vCPUs (AMD EPYC)."]}}